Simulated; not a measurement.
{"formula": "KAc(NH2)4", "space_group": "C2/c", "property": "effective masses", "method": {"name": "r²SCAN without spin–orbit coupling or phonons, as the bare bands' conductivity masses, averaged over each edge's carriers at 300 K", "program": "The DFT code and BoltzTraP2 26.3.1"}, "notes": ["A carrier's mass is the harmonic mean over directions.", "The distance to the next band is the least at one k-point, among the states within 0.1 eV of the edge.", "Spin–orbit coupling on its heavy atoms can change the masses markedly.", "Coordinates of k are in the reciprocal axes of the conventional cell.", "The remaining notes are on the crystal's structure and ground state.", "The gap in r²SCAN is typically 20 to 30% too narrow, by our tests."], "caution": "Some of these results are doubtful; see the notes after them.", "structure": {"cell": {"a": 7.516, "b": 17.43, "c": 6.501, "beta": 122.41}, "sites": [["K", "4e", 0, 0.1943, 0.25], ["Ac", "4e", 0, 0.4283, 0.25], ["N", "8f", 0.2343, 0.3244, 0.2289], ["N", "8f", 0.2264, 0.4491, 0.7259], ["H", "8f", 0.1125, 0.1691, 0.7201], ["H", "8f", 0.1259, 0.0279, 0.1894], ["H", "8f", 0.1677, 0.2999, 0.0602], ["H", "8f", 0.2298, 0.4144, 0.8549]], "relaxed_in": "r²SCAN", "starting_structure": "a guess, made by putting other elements into another crystal's structure, and relaxing or resizing it with learned potentials"}, "values": {"electron_mass_mₑ": 0.46, "electron_masses_by_direction_mₑ": {"along b": 0.43, "at 19° from c": 0.47, "at 19° from the normal to the bc plane": 0.49}, "electron_density_of_states_mass_mₑ": 0.46, "effective_density_of_conduction_states_at_300_K_per_cm3": 7.8e+18, "conduction_bottom_at": "Γ", "distance_to_the_next_conduction_band_eV": 1.64, "hole_mass_mₑ": 5.4, "hole_masses_by_direction_mₑ": {"at 2° from a": 2.7, "at 2° from the normal to the ab plane": 8.4, "along b": 16}, "hole_density_of_states_mass_mₑ": 5.0, "effective_density_of_valence_states_at_300_K_per_cm3": 2.8e+20, "valence_top_at": "zone-boundary point k = (0, 1, 0)", "distance_to_the_next_valence_band_eV": 0.04}, "ground_state": {"method": "r²SCAN", "program": "dft", "energy_above_hull_meV_per_atom": 0, "magnetic_order": "none"}, "notes_on_the_results": {"on_the_method": {"known_error": "We have no test on bands as narrow as its holes', whose masses depend strongly on the functional, and whose real carriers often hop as small polarons, while in our tests the electrons' masses of 12 semiconductors were 8% off HSE06's."}}, "run_times": {"this_property": ["r²SCAN single point with band energies, 5 runs (28 atoms, 24 k-points): from 10 s (bands at 124 k-points) to 54 s (bands at 320 k-points) on 16 vCPUs, summing to 2.7 min.", "BoltzTraP2, band interpolation and Boltzmann transport (28 atoms, 5 bands, 382 irreducible k-points): 4 s on 4 vCPUs (AMD EPYC).", "Together these used 44 vCPU-minutes."]}}